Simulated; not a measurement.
{"property": "how strain changes a point defect's energies", "host": "bixbyite Y2O3", "formula": "Y2O3", "defect": "Al on a site of Y paired with an interstitial H", "symbol": "Al_Y–H_i", "method": "Plane-wave PAW DFT, in a supercell of 160 sites with one k-point away from Γ, Gaussian smearing of 0.01 eV and no symmetry, at 0 K and without vibrations, dispersion or spin–orbit coupling. Each charge starts from its own lowest site, structure and spin, which a search of many sites, rebonded shapes and random moves had found in r²SCAN and HSE06, without strain and with an older build. HSE06 relaxed the atoms to 0.005 eV/Å without strain, and to 0.01 at each strain of the series. DD-r²SCAN and r²SCAN each moved the atoms again, without strain. Each method has its own lattice and elastic constants, and its cutoff's middle is 510 eV in HSE06, 570 eV in DD-r²SCAN and 570 eV in r²SCAN. DD-r²SCAN is a dielectric-dependent global hybrid on r²SCAN, whose 26.7% of exact exchange is the inverse of r²SCAN's optical permittivity. Each relaxed cell was searched for lower electronic states, with an open shell's net spin held. A strained one starts from the unstrained structure and magnetic order, so another form may come lower under strain. Dipoles come from the stress less the perfect supercell's, averaged over the defect's own symmetry. Charged formation energies have Kumagai and Oba's correction, with r²SCAN's static permittivity and its slope in the strain. Their dipoles take the band edge's own slope, in place of the program's estimated offset.", "known_error": "Against measurements, and as a share of their mean size, HSE06 missed the volumes of 12 dopants in Si, Ge, GaAs and diamond by 20% on average, the pressure shifts of 16 levels in Si, Ge, GaAs and InP by 19%, and the traceless dipoles of 6 defects in Si and diamond by 26%, with every clear sign right. Most of those levels' shifts are largely the band's own. No other host was checked, and so no oxide or nitride.", "definitions": "Strain and stress are positive in tension. The conventional cell's a lies along x and its b in the plane of x and y, and tensors are listed as xx, yy, zz, yz, xz and xy. The elastic dipole is minus the formation energy's slope in the strain, with the atoms' chemical potentials fixed. The relaxation volume is that energy's slope in the pressure, where 1 Å³ is 6.24 meV/GPa. It's the crystal's change of volume at a fixed number of sites. An atom's listed neighbours are only its nearest, and may leave out bonds that are over about a tenth longer. A charged defect's values depend on where its electrons go, and have the Fermi level tied to the valence band's top unless they name the conduction band. Where a strain splits either edge, dipoles and slopes take its mean, while the series takes the highest valence state and the lowest conduction one. Under biaxial strain the crystal is a film on the named plane with a free face, and under uniaxial stress a bar along the named direction with free sides, both by linear elasticity. Slopes are for the printed orientation under each equivalent plane or direction. The series takes at each sign the one that lowers the energy most, as if the defect could turn. Each charge is oriented and turned by itself, so the difference of two charges' printed slopes needn't be a level's. The values hold only for the printed form and its copies under the host's symmetry. Any form on an unlike site or along an unlike bond wasn't strained, though it can lie close in energy and have slopes of the other sign.", "notes": ["At the charge -1: In the search this pair lay above its separated parts at every Fermi level, so it isn't bound, and would last only while they can't move.", "All the methods share a supercell and k-point that needn't have the host's symmetry. Where an unpaired electron has nearly equal orbitals to choose from, that can pick one or turn the dipole."], "host_crystal": {"space_group": "Ia-3", "a_b_c_Å": {"HSE06": [10.587, 10.587, 10.587], "DD-r²SCAN": [10.566, 10.566, 10.566], "r²SCAN": [10.609, 10.609, 10.609]}, "volume_per_atom_Å3": {"HSE06": 14.83, "DD-r²SCAN": 14.75, "r²SCAN": 14.93}, "bulk_modulus_GPa": {"HSE06": 149, "DD-r²SCAN": 156, "r²SCAN": 149}, "elastic_constants_in_HSE06_GPa": {"C11": 226, "C12": 110, "C44": 76}, "band_gap_eV": {"HSE06": 5.69, "DD-r²SCAN": 6.87, "r²SCAN": 4.67}, "gap_under_pressure_meV_per_GPa": {"HSE06": 28.9, "DD-r²SCAN": 29.2, "r²SCAN": 27.2}, "dipole_to_add_per_unit_charge_for_the_conduction_band_in_HSE06_eV": [4.3, 4.3, 4.3, 0.0, 0.0, 0.0]}, "states": [{"charge": 2, "net_spin_μB": 1, "structure_in_HSE06": {"point_group_within_0.04_Å": "1", "in_words": "One Al has 4 O at 1.80 to 1.82 Å, and lies 0.61 Å from a site of Y, which in the perfect crystal has 6 neighbours at a mean 2.28 Å. One H lies between the sites, with 1 O at 0.98 Å. The host's other largest moves are O by 0.48 Å, O by 0.46 Å, O by 0.37 Å and O by 0.33 Å. The largest moments, in μB, are 0.78 on O.", "nearest_atoms_Å": ["H 0.97 -0.38 0.39", "Al -0.98 0.39 -0.39", "O 0.93 -1.11 1.04", "O 0.68 0.96 -0.86", "O -1.99 1.35 -1.53", "O -1.48 1.23 1.15", "O -1.45 -1.25 -1.04", "O -2.19 -1.43 1.78"]}, "Bader_charges_and_volumes_in_HSE06": "Al +2.54 e and 3.8 Å³; H +0.59 e and 1.8 Å³; the perfect host's O -1.49 e and 16.2 Å³; the perfect host's Y +2.23 e and 12.8 Å³", "elastic_dipole_eV": {"HSE06": [-2.8, -3.6, -6.4, -1.7, 3.4, -4.9], "DD-r²SCAN": [-3.5, -4.3, -7.1, -1.9, 3.4, -5.1], "r²SCAN": [-3.9, -4.1, -7.4, -2.0, 3.4, -4.4]}, "relaxation_volume_Å3": {"HSE06": -4.6, "DD-r²SCAN": -5.1, "r²SCAN": -5.5}, "relaxation_volume_with_the_Fermi_level_at_the_conduction_band_Å3": {"HSE06": 4.7, "DD-r²SCAN": 4.2, "r²SCAN": 3.2}, "slopes_of_the_formation_energy": {"meV_per_%_of_biaxial_strain": {"(0 0 1)": {"HSE06": 1, "DD-r²SCAN": 7, "r²SCAN": 5}, "(0 1 0)": {"HSE06": 57, "DD-r²SCAN": 62, "r²SCAN": 73}, "(1 0 0)": {"HSE06": 73, "DD-r²SCAN": 80, "r²SCAN": 76}}, "meV_per_%_of_strain_under_uniaxial_stress": {"[1 1 0]": {"HSE06": 58, "DD-r²SCAN": 64, "r²SCAN": 55}, "[1 -1 0]": {"HSE06": -58, "DD-r²SCAN": -58, "r²SCAN": -51}, "[1 0 -1]": {"HSE06": 63, "DD-r²SCAN": 65, "r²SCAN": 70}, "[1 0 1]": {"HSE06": -18, "DD-r²SCAN": -15, "r²SCAN": -12}, "[0 1 -1]": {"HSE06": 9, "DD-r²SCAN": 9, "r²SCAN": 7}, "[0 1 1]": {"HSE06": 49, "DD-r²SCAN": 55, "r²SCAN": 54}}}}, {"charge": 1, "net_spin_μB": 0, "structure_in_HSE06": {"point_group_within_0.1_Å": "1", "in_words": "One Al has 4 O at 1.82 to 1.85 Å, and lies 0.59 Å from a site of Y, which in the perfect crystal has 6 neighbours at a mean 2.28 Å. One H lies between the sites, with 1 O at 0.98 Å. The host's other largest moves are O by 0.44 Å, O by 0.39 Å and O by 0.32 Å.", "nearest_atoms_Å": ["H 0.99 -0.36 0.36", "Al -1.00 0.36 -0.36", "O 0.94 -1.08 1.01", "O 0.66 0.96 -0.86", "O -2.01 1.33 -1.51", "O -1.46 1.33 1.14", "O -1.43 -1.25 -1.15"]}, "Bader_charges_and_volumes_in_HSE06": "Al +2.55 e and 3.9 Å³; H +0.59 e and 1.7 Å³", "elastic_dipole_eV": {"HSE06": [-5.5, -7.0, -8.1, -2.6, 1.8, -3.7], "DD-r²SCAN": [-6.5, -7.8, -9.0, -2.8, 1.8, -3.9], "r²SCAN": [-6.0, -7.4, -8.5, -2.6, 1.8, -3.7]}, "relaxation_volume_Å3": {"HSE06": -7.4, "DD-r²SCAN": -8.0, "r²SCAN": -7.8}, "relaxation_volume_with_the_Fermi_level_at_the_conduction_band_Å3": {"HSE06": -2.8, "DD-r²SCAN": -3.3, "r²SCAN": -3.5}, "slopes_of_the_formation_energy": {"meV_per_%_of_biaxial_strain": {"(0 0 1)": {"HSE06": 45, "DD-r²SCAN": 53, "r²SCAN": 48}, "(0 1 0)": {"HSE06": 67, "DD-r²SCAN": 77, "r²SCAN": 71}, "(1 0 0)": {"HSE06": 98, "DD-r²SCAN": 104, "r²SCAN": 98}}, "meV_per_%_of_strain_under_uniaxial_stress": {"[1 1 0]": {"HSE06": 63, "DD-r²SCAN": 68, "r²SCAN": 63}, "[1 -1 0]": {"HSE06": -27, "DD-r²SCAN": -25, "r²SCAN": -25}, "[1 0 -1]": {"HSE06": 49, "DD-r²SCAN": 53, "r²SCAN": 50}, "[1 0 1]": {"HSE06": 6, "DD-r²SCAN": 9, "r²SCAN": 8}, "[0 1 -1]": {"HSE06": 9, "DD-r²SCAN": 9, "r²SCAN": 9}, "[0 1 1]": {"HSE06": 70, "DD-r²SCAN": 75, "r²SCAN": 71}}}}, {"charge": -1, "net_spin_μB": 0, "structure_in_HSE06": {"point_group_within_0.1_Å": "1", "in_words": "One Al has 5 O at 1.87 to 2.06 Å, and lies 0.21 Å from a site of Y, which in the perfect crystal has 6 neighbours at a mean 2.28 Å. One H lies between the sites, with 4 Y at 2.28 to 2.32 Å and 6 O at 2.53 to 2.60 Å. The host's other largest moves are O by 0.40 Å, O by 0.37 Å and O by 0.31 Å.", "nearest_atoms_Å": ["H 0.49 -0.56 -1.86", "Al -0.49 0.55 1.86", "O -1.87 -0.38 1.00", "O 0.21 -0.63 3.25", "O 0.22 2.04 0.78", "O -1.76 1.67 2.89", "O 0.81 -0.53 0.69", "Y 1.80 0.91 -0.69", "Y -0.64 -1.88 -0.38", "Y 1.82 -1.88 -3.20", "Y -0.99 0.59 -3.22", "O -2.00 -0.98 -1.91", "O 0.54 1.95 -2.26", "O 3.06 -0.59 -1.77", "O 0.42 -3.12 -1.92", "O 0.54 -0.46 -4.45", "O 1.08 2.12 3.64"]}, "Bader_charges_and_volumes_in_HSE06": "Al +2.56 e and 3.9 Å³; H -0.67 e and 8.3 Å³", "elastic_dipole_eV": {"HSE06": [-12.0, -10.1, -10.4, 0.1, 2.3, 1.9], "DD-r²SCAN": [-13.0, -11.0, -11.2, 0.1, 2.5, 2.0], "r²SCAN": [-12.3, -10.3, -10.6, 0.1, 2.3, 1.9]}, "relaxation_volume_Å3": {"HSE06": -11.7, "DD-r²SCAN": -12.0, "r²SCAN": -11.9}, "relaxation_volume_with_the_Fermi_level_at_the_conduction_band_Å3": {"HSE06": -16.3, "DD-r²SCAN": -16.7, "r²SCAN": -16.3}, "slopes_of_the_formation_energy": {"meV_per_%_of_biaxial_strain": {"(0 0 1)": {"HSE06": 120, "DD-r²SCAN": 127, "r²SCAN": 119}, "(0 1 0)": {"HSE06": 125, "DD-r²SCAN": 133, "r²SCAN": 126}, "(1 0 0)": {"HSE06": 87, "DD-r²SCAN": 92, "r²SCAN": 86}}, "meV_per_%_of_strain_under_uniaxial_stress": {"[1 1 0]": {"HSE06": 26, "DD-r²SCAN": 28, "r²SCAN": 26}, "[1 -1 0]": {"HSE06": 71, "DD-r²SCAN": 75, "r²SCAN": 70}, "[1 0 -1]": {"HSE06": 78, "DD-r²SCAN": 83, "r²SCAN": 79}, "[1 0 1]": {"HSE06": 22, "DD-r²SCAN": 24, "r²SCAN": 23}, "[0 1 -1]": {"HSE06": 36, "DD-r²SCAN": 38, "r²SCAN": 36}, "[0 1 1]": {"HSE06": 34, "DD-r²SCAN": 37, "r²SCAN": 33}}}}], "levels": [{"transition": "(+2/+1)", "notes": ["In r²SCAN it lies outside the gap."], "above_the_valence_band_eV": {"HSE06": 0.65, "DD-r²SCAN": 1.41, "r²SCAN": 0.0}, "growth_of_its_distance_from_the_valence_band_meV_per_GPa": {"HSE06": -18, "DD-r²SCAN": -18, "r²SCAN": -14}, "growth_of_its_distance_from_the_conduction_band_meV_per_GPa": {"HSE06": 47, "DD-r²SCAN": 47, "r²SCAN": 41}}, {"transition": "(+1/-1)", "above_the_valence_band_eV": {"HSE06": 3.81, "DD-r²SCAN": 4.49, "r²SCAN": 2.96}, "growth_of_its_distance_from_the_valence_band_meV_per_GPa": {"HSE06": -13, "DD-r²SCAN": -13, "r²SCAN": -13}, "growth_of_its_distance_from_the_conduction_band_meV_per_GPa": {"HSE06": 42, "DD-r²SCAN": 42, "r²SCAN": 40}}], "agreement_of_the_methods": "Each of the defect's volumes and slopes has 3 methods. Of the 36 that aren't close to zero, they agree on every sign, and their range is a median 9% of the largest size. They agree on the order of the charges' volumes.", "series_in_HSE06": {"hydrostatic_pressure": {"volume_change_%": [-1.5, 0.0, 1.5], "pressure_GPa": [2.31, 0.0, -2.16], "band_gap_eV": [5.75, 5.685, 5.621], "charge_+2": {"change_in_formation_energy_meV": [-70, 0, 53], "the_same_at_the_conduction_band_meV": [59, 0, -75], "mean_distance_from_Al_to_its_4_nearest_O_Å": [1.813, 1.815, 1.817], "mean_distance_from_H_to_its_1_nearest_O_Å": [0.979, 0.977, 0.976]}, "charge_+1": {"change_in_formation_energy_meV": [-112, 0, 94], "the_same_at_the_conduction_band_meV": [-48, 0, 30], "mean_distance_from_Al_to_its_4_nearest_O_Å": [1.835, 1.834, 1.834], "mean_distance_from_H_to_its_1_nearest_O_Å": [0.98, 0.978, 0.977]}, "charge_-1": {"change_in_formation_energy_meV": [-168, 0, 158], "mean_distance_from_Al_to_its_5_nearest_O_Å": [1.958, 1.968, 1.978], "mean_distance_from_H_to_its_4_nearest_Y_Å": [2.288, 2.299, 2.31]}, "(+2/+1)_above_the_valence_band_eV": [0.607, 0.649, 0.69], "(+1/-1)_above_the_valence_band_eV": [3.785, 3.845]}, "biaxial_strain_on_(0 0 1)_unless_another_is_named": {"strain_%": [-2.0, -1.0, 0.0, 1.0, 2.0], "stress_GPa": [-4.82, -2.34, 0.0, 2.22, 4.31], "volume_change_per_unit_strain": 1.02, "band_gap_eV": [5.732, 5.714, 5.685, 5.617, 5.537], "rise_of_the_valence_top_beyond_its_mean_slope_meV": [33, 13, 0, 23, 56], "charge_+2": {"plane": ["(1 0 0)", "(1 0 0)", null, "(0 0 1)", "(0 0 1)"], "change_in_formation_energy_meV": [-122, -56, 0, 33, 66], "the_same_at_the_conduction_band_meV": [-28, 2, 0, -103, -231], "mean_distance_from_Al_to_its_4_nearest_O_Å": [1.81, 1.813, 1.815, 1.816, 1.817], "mean_distance_from_H_to_its_1_nearest_O_Å": [0.983, 0.98, 0.977, 0.977, 0.977]}, "charge_+1": {"plane": ["(1 0 0)", "(1 0 0)", null, "(0 0 1)", "(0 0 1)"], "change_in_formation_energy_meV": [-198, -94, 0, 61, 118], "the_same_at_the_conduction_band_meV": [-152, -65, 0, -7, -30], "mean_distance_from_Al_to_its_4_nearest_O_Å": [1.836, 1.835, 1.834, 1.834, 1.833], "mean_distance_from_H_to_its_1_nearest_O_Å": [0.985, 0.981, 0.978, 0.978, 0.977]}, "charge_-1": {"plane": ["(0 1 0)", "(0 1 0)", null, "(1 0 0)", "(1 0 0)"], "change_in_formation_energy_meV": [-276, -137, 0, 66, 125], "mean_distance_from_Al_to_its_5_nearest_O_Å": [1.953, 1.96, 1.968, 1.974, 1.982], "mean_distance_from_H_to_its_4_nearest_Y_Å": [2.283, 2.291, 2.299, 2.306, 2.313]}, "(+2/+1)_above_the_valence_band_eV": [0.572, 0.611, 0.649, 0.677, 0.702]}, "uniaxial_stress_along_[1 1 0]_unless_another_is_named": {"strain_%": [-1.0, 0.0, 1.0], "stress_GPa": [-1.86, 0.0, 1.8], "volume_change_per_unit_strain": 0.41, "band_gap_eV": [5.696, 5.685, 5.658], "rise_of_the_valence_top_beyond_its_mean_slope_meV": [5, 0, 8], "charge_+2": {"direction": ["[1 0 -1]", null, "[1 -1 0]"], "change_in_formation_energy_meV": [-59, 0, -46], "the_same_at_the_conduction_band_meV": [-38, 0, -101], "mean_distance_from_Al_to_its_4_nearest_O_Å": [1.813, 1.815, 1.813], "mean_distance_from_H_to_its_1_nearest_O_Å": [0.977, 0.977, 0.977]}, "charge_+1": {"direction": ["[0 1 1]", null, "[1 -1 0]"], "change_in_formation_energy_meV": [-68, 0, -22], "the_same_at_the_conduction_band_meV": [-57, 0, -49], "mean_distance_from_Al_to_its_4_nearest_O_Å": [1.83, 1.834, 1.832], "mean_distance_from_H_to_its_1_nearest_O_Å": [0.978, 0.978, 0.978]}, "charge_-1": {"direction": ["[1 0 -1]", null, "[1 0 1]"], "change_in_formation_energy_meV": [-85, 0, 13], "mean_distance_from_Al_to_its_5_nearest_O_Å": [1.962, 1.968, 1.968], "mean_distance_from_H_to_its_4_nearest_Y_Å": [2.297, 2.299, 2.303]}, "(+2/+1)_above_the_valence_band_eV": [0.64, 0.649, 0.673]}}, "run_times": ["HSE06 relaxation and search for lower states of the perfect supercell, in the DFT code (160 atoms): 39 s on one H200.", "HSE06 relaxation and search for lower states, in the DFT code, 3 runs (161 atoms): 41 to 69 s each on one H100.", "HSE06 relaxations and searches for lower states under strain of the perfect supercell, in the DFT code, 6 runs (160 atoms): 62 to 134 s each on one H200.", "HSE06 relaxations and searches for lower states under strain of the perfect supercell, in the DFT code, 2 runs (160 atoms): 72 to 123 s each on one H100.", "HSE06 relaxations and searches for lower states under strain, in the DFT code, 3 runs (161 atoms): 331 to 459 s each on one H100.", "DD-r²SCAN relaxation and search for lower states of the perfect supercell, in the DFT code (160 atoms): 51 s on one H200.", "DD-r²SCAN relaxation and search for lower states, in the DFT code, 3 runs (161 atoms): 62 to 73 s each on one H100.", "r²SCAN relaxation and search for lower states of the perfect supercell, in the DFT code (160 atoms): 117 s on 16 vCPUs (AMD EPYC).", "r²SCAN relaxation and search for lower states, in the DFT code, 3 runs (161 atoms): 152 to 214 s each on 16 vCPUs (AMD EPYC, Intel Xeon)."]}